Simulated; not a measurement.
{"material": "Fm-3m Rh(111) on P-62m CaAgP(10-10)", "family": "metals on semiconductors and insulators", "design": {"substrate": "CaAgP", "film": "Rh", "fit": 1}, "method": "One abrupt interface between two stoichiometric slabs in vacuum, at 0 K, with the film strained to the substrate. Indices are on the axes of each space group's standard setting. Each crystal was relaxed beforehand in r²SCAN+rVV10 in VASP. The learned potential PET-MAD ranked its faces and endings, and with D3 chose the arrangement, and but for magnetic metals and some other magnets set the film's thinning and inner displacements and each slab's far face, which DFT holds as they are. r²SCAN+rVV10 in our DFT code (PAW, 480 eV, dipole correction) relaxed up to 6 Å on each side of the interface, and the same atoms of each slab alone, for up to three pairs of endings. The values are those of the pair with the highest work of separation less the cost of its two cuts, which is the potential's less what the bare slabs gain in DFT. Band edges are those of the unstrained bulk crystals in HSE06, plus any spin–orbit shift from r²SCAN in VASP, lined up by the atoms' potentials in each slab's middle, and followed to the interface along any field there.", "check_against_measurements": {"summary": "The barriers were compared with published measurements on 249 pairs, whatever face was measured and with a pair's two barriers related by its measured gap, and were 0.45 eV off for electrons and 0.53 for holes (root mean square), with the largest misses on wide gaps. Their differences between two substrates under one metal beat predicting none, though for electrons only narrowly without the gaps of over 5 eV, but those between two metals on one substrate didn't: they were 0.44 eV off against 0.38, though 70% of those measured at 0.2 eV or more had the right sign. The works were compared with those of 62 pairs, mostly from liquid drops on ceramics or glass and then raised by 28% (the median by which the solid metals' calculated surface energies exceed their liquids' measured surface tensions), and were 0.76 J/m² too high on average, most of all on nitrides, SiC and diamond, and their differences were worse than predicting none (1.04 against 0.54 J/m²). The dipole is unchecked. Where two metals' barriers were calculated to differ by 0.65 eV or more, the measured difference was typically a third of that, so a ranking of metals is the calculation's, and may not hold in real contacts. The 25 electron barriers that were calculated at 0.6 eV or less, with 1.5 eV or more for holes, were 0.5 eV too low on average. About a fifth of the library was added after this comparison: most of its magnets, ordered alloys and semimetals, every crystal of over 24 atoms, and those with Pr, Nd or a noble gas. Eleven electron barriers with those metals, seven of them Cr's, were then 0.77 eV off, or 0.43 without Cr on BN, which was 2.2 eV too low. Three more were stopped unfinished.", "properties": {"electron barrier": {"bar": "missed, with an error in a change of substrate of 0.63 eV, against a bar of 0.40 and 1.31 for predicting no change", "least_change_taken_as_resolved": "0.65 eV"}, "hole barrier": {"bar": "missed, with an error in a change of substrate of 0.80 eV, against a bar of 0.40 and 1.71 for predicting no change", "least_change_taken_as_resolved": "0.8 eV"}}, "failed": {"a barrier's change between two metals on one substrate": "an error of 0.44 eV, against a bar of 0.40 and 0.38 for predicting no change", "work of separation": "an error in a change of 1.04 J/m², against a bar of 0.45 and 0.54 for predicting no change"}}, "known_limit": "Against measurements of liquid metals on crystals with a gap, this method's works of separation did worse than predicting no change. They are those of ideal, clean faces, and can be many times the measured ones, above all on diamond, SiC and nitrides.", "warnings": ["Nothing tests how far the two crystals would react in time, or whether this interface could be grown. Other faces, endings or oxygen contents can give very different values."], "caution": "Some of these results are doubtful; see the notes after them.", "substrate": {"formula": "CaAgP", "space_group": "P-62m", "lattice_lengths_A": [7.004, 7.004, 4.173], "face": "(10-10)", "cells_in_the_ending": 1, "outer_planes_before_relaxing": "Ag, P at 0.5 Å, Ca at 1.0 Å, Ca at 2.0 Å", "on_the_relaxed_bare_face": "each element's outermost atom lies at a depth of 0.0 Å for Ag, 0.3 Å for P and 0.5 Å for Ca", "hse06_gap_eV": 0.14, "r2scan_rvv10_gap_without_spin_orbit_coupling_eV": 0.08, "spin_orbit_coupling_included": true, "bare_ionisation_energy_eV": 3.72, "bare_electron_affinity_eV": 3.58}, "film": {"formula": "Rh", "space_group": "Fm-3m", "lattice_lengths_A": [3.795, 3.795, 3.795], "face": "(111)", "cells_in_the_ending": 1, "outer_planes_before_relaxing": "Rh, Rh at 2.2 Å", "note": "The lattice lengths are the unstrained crystal's, and the bare levels the strained film's.", "bare_work_function_eV": 5.17}, "fit": "9 cells of Rh(111) on 2 of CaAgP(10-10), with [1-10] along [1-213], in 58.5 Å² and 126 atoms; the film is strained by +3.7% and +0.5% in the plane and −1.0% along its normal", "values": {"electron_barrier_eV": -0.08, "hole_barrier_eV": 0.22, "work_of_separation_J_per_m2": 3.14, "shortest_distance_across_A": 2.24, "interface_dipole_eV": 1.67}, "standard_errors": {"electron_barrier_eV": 0.2, "hole_barrier_eV": 0.2, "interface_dipole_eV": 0.2}, "definitions": {"electron_barrier_eV": "The substrate's conduction edge less the Fermi level.", "hole_barrier_eV": "The Fermi level less the substrate's valence edge.", "work_of_separation_J_per_m2": "The energy to part the interface into two relaxed slabs, with the film still strained.", "shortest_distance_across_A": "The shortest distance between an atom of the substrate and one of the film.", "interface_dipole_eV": "How far joining raises the film's levels against the substrate's, from where a common vacuum level puts them.", "standard_errors": "Rough allowances for tied endings, a field in a slab, charge in r²SCAN's bands or a semimetal's gap on the k-mesh. They aren't statistical, and leave out the method's own error."}, "search": ["the learned potential PET-MAD, with D3's dispersion, relaxed 48 placings of 3 pairs of endings, and has a work of separation of 3.32 J/m² for this one", "CaAgP ends, before relaxing and in one cell of its face, in Ag, P at 0.5 Å, Ca at 1.0 Å, Ca at 2.0 Å"], "other_endings": ["in the same DFT with CaAgP ending in CaAgP, Ag at 1.5 Å, P at 2.0 Å, Ca at 2.5 Å, which ranks 0.13 J/m² behind: electron barrier −0.13 eV, hole barrier 0.27 eV, dipole +2.17 eV and work of separation 3.01 J/m², with a bare ionisation energy of 3.27 eV for CaAgP and Rh–P nearest across (its joined cell's furthest atom, of P, moved 0.58 Å; less sure, for a field in a slab and a negative barrier)", "in the same DFT with CaAgP ending in Ca, P at 0.5 Å, Ag at 1.0 Å, CaAgP at 2.5 Å, which ranks 0.52 J/m² behind: electron barrier 0.03 eV, hole barrier 0.11 eV, dipole +2.72 eV and work of separation 2.60 J/m², with a bare ionisation energy of 2.56 eV for CaAgP and Rh–P nearest across (its joined cell's furthest atom, of P, moved 0.55 Å; less sure, for charge in r²SCAN's own bands)"], "bonding": "shortest distance across 2.24 Å (Rh–P, the film's atom first); contacts within 1.17 times their covalent radii and 0.7 Å of both atoms' shortest: Rh–P 10.3 per nm² at 2.24–2.40 Å, Rh–Ag 10.3 per nm² at 2.50–2.85 Å, Rh–Ca 6.8 per nm² at 2.83–2.99 Å", "structure": {"cell_A": [[4.173, 7.004, 0.0], [-4.173, 7.004, 0.0], [0.0, 0.0, 50.4]], "symbols": "Ca Ag P Ag P Ca Ca P Ag Ca Ag P Ag P Ca Ca P Ag Ca Ag P Ag P Ca Ca P Ag Ca Ag P Ag P Ca Ca P Ag Ca Ag P Ag P Ca Ca P Ag Ca Ag P Ag P Ca Ca P Ag Ca Ag P Ag P Ca Ca P Ag Ca Ag P Ag P Ca Ca P Ag Rh Rh Rh Rh Rh Rh Rh Rh Rh Rh Rh Rh Rh Rh Rh Rh Rh Rh Rh Rh Rh Rh Rh Rh Rh Rh Rh Rh Rh Rh Rh Rh Rh Rh Rh Rh Rh Rh Rh Rh Rh Rh Rh Rh Rh Rh Rh Rh Rh Rh Rh Rh Rh Rh", "substrate_atoms": 72, "positions_from_the_learned_potential_A": [[-0.0, 2.83, 7.68], [2.09, 5.46, 7.82], [0.0, 7.02, 7.67], [-2.09, 7.92, 9.15], [-2.09, 10.5, 9.55], [-0.0, 5.59, 10.15], [-0.0, 2.03, 11.18], [2.09, 7.0, 11.69], [2.09, 4.38, 12.16], [-0.0, 6.39, 13.68], [-2.09, 8.75, 13.68], [0.0, 3.5, 13.68], [2.09, 4.38, 15.21], [-2.09, 7.0, 15.71], [0.0, 2.06, 16.19], [-0.0, 5.56, 17.25], [-2.09, 10.51, 17.73], [-2.09, 7.88, 18.23], [-0.0, 2.89, 19.75], [2.09, 5.25, 19.75], [0.0, 7.0, 19.75], [-2.09, 7.88, 21.27], [2.09, 3.5, 21.77], [-0.0, 5.56, 22.25], [0.0, 2.06, 23.31], [2.09, 7.0, 23.79], [2.09, 4.38, 24.29], [0.0, 6.4, 25.77], [-2.08, 8.78, 25.79], [0.02, 3.51, 25.86], [2.09, 4.36, 27.4], [-2.09, 6.95, 27.68], [0.08, 2.1, 28.39], [-0.06, 5.58, 29.42], [2.08, 3.72, 30.24], [-2.1, 7.63, 29.98], [-0.0, 9.83, 7.68], [-2.08, 5.46, 7.82], [0.0, 0.02, 7.67], [2.08, 7.92, 9.15], [2.09, 10.5, 9.55], [-0.0, 12.6, 10.15], [-0.0, 9.03, 11.18], [-2.09, 7.0, 11.69], [-2.09, 4.38, 12.16], [-0.0, 13.4, 13.68], [2.09, 8.75, 13.68], [0.0, 10.51, 13.68], [-2.09, 4.38, 15.21], [2.09, 7.0, 15.71], [-0.0, 9.06, 16.19], [-0.0, 12.56, 17.25], [2.09, 10.51, 17.73], [2.09, 7.88, 18.23], [-0.0, 9.89, 19.75], [-2.09, 5.25, 19.75], [0.0, 14.01, 19.75], [2.09, 7.88, 21.27], [-2.09, 3.5, 21.77], [-0.0, 12.56, 22.25], [0.0, 9.06, 23.31], [-2.09, 7.0, 23.79], [-2.09, 4.38, 24.29], [-0.0, 13.41, 25.77], [2.08, 8.79, 25.8], [-0.01, 10.52, 25.86], [-2.08, 4.31, 27.35], [2.09, 6.96, 27.66], [-0.07, 9.1, 28.4], [0.06, 12.56, 29.41], [2.08, 10.3, 30.23], [2.11, 7.78, 29.87], [2.07, 8.38, 42.73], [2.07, 9.95, 40.63], [0.68, 9.2, 38.48], [2.07, 8.45, 36.31], [2.07, 10.04, 34.12], [0.7, 9.26, 31.85], [-0.71, 3.71, 42.73], [-0.71, 5.29, 40.63], [-2.1, 4.53, 38.48], [-0.72, 3.77, 36.29], [-0.7, 5.33, 34.15], [-2.1, 4.75, 31.92], [0.68, 6.05, 42.73], [0.68, 7.62, 40.63], [-0.71, 6.86, 38.48], [0.69, 6.09, 36.32], [0.69, 7.71, 34.19], [-0.6, 6.93, 32.08], [3.46, 6.05, 42.73], [3.46, 7.62, 40.63], [2.07, 6.86, 38.48], [3.45, 6.09, 36.32], [3.45, 7.71, 34.19], [2.07, 6.85, 32.2], [0.68, 1.38, 42.73], [0.68, 2.95, 40.63], [-0.71, 2.19, 38.48], [0.69, 1.43, 36.3], [0.66, 2.98, 34.14], [-0.72, 2.26, 31.85], [2.07, 3.71, 42.73], [2.07, 5.29, 40.63], [0.68, 4.53, 38.48], [2.07, 3.74, 36.32], [2.07, 5.28, 34.21], [0.71, 4.58, 31.96], [0.68, 10.72, 42.73], [0.68, 12.29, 40.63], [-0.71, 11.53, 38.48], [0.69, 10.77, 36.29], [0.67, 12.34, 34.15], [-0.74, 11.58, 31.96], [-2.1, 6.05, 42.73], [-2.1, 7.62, 40.63], [-3.49, 6.86, 38.48], [-2.1, 6.09, 36.33], [-2.1, 7.65, 34.17], [-3.61, 6.93, 32.08], [-0.71, 8.38, 42.73], [-0.71, 9.95, 40.63], [-2.1, 9.2, 38.48], [-0.72, 8.43, 36.3], [-0.69, 9.98, 34.14], [-2.1, 9.24, 32.0]], "relaxed_positions_A": [[-0.0, 2.83, 7.68], [2.09, 5.46, 7.82], [0.0, 7.02, 7.67], [-2.09, 7.92, 9.15], [-2.09, 10.5, 9.55], [-0.0, 5.59, 10.15], [-0.0, 2.03, 11.18], [2.09, 7.0, 11.69], [2.09, 4.38, 12.16], [0.0, 6.39, 13.68], [-2.09, 8.75, 13.68], [0.0, 3.5, 13.68], [2.09, 4.38, 15.21], [-2.09, 7.0, 15.71], [0.0, 2.06, 16.19], [0.0, 5.56, 17.25], [-2.09, 10.51, 17.73], [-2.09, 7.88, 18.23], [0.0, 2.89, 19.75], [2.09, 5.25, 19.75], [0.0, 7.0, 19.75], [-2.09, 7.88, 21.27], [2.09, 3.5, 21.77], [0.0, 5.56, 22.25], [0.0, 2.06, 23.31], [2.09, 7.0, 23.79], [2.09, 4.38, 24.29], [0.0, 6.39, 25.79], [-2.09, 8.77, 25.8], [0.01, 3.5, 25.85], [2.09, 4.4, 27.39], [-2.09, 6.98, 27.68], [0.05, 2.11, 28.4], [-0.09, 5.58, 29.48], [2.08, 3.72, 30.31], [-2.09, 7.69, 29.98], [-0.0, 9.83, 7.68], [-2.08, 5.46, 7.82], [0.0, 0.02, 7.67], [2.08, 7.92, 9.15], [2.09, 10.5, 9.55], [-0.0, 12.6, 10.15], [-0.0, 9.03, 11.18], [-2.09, 7.0, 11.69], [-2.09, 4.38, 12.16], [0.0, 13.4, 13.68], [2.09, 8.75, 13.68], [0.0, 10.51, 13.68], [-2.09, 4.38, 15.21], [2.09, 7.0, 15.71], [0.0, 9.06, 16.19], [0.0, 12.56, 17.25], [2.09, 10.51, 17.73], [2.09, 7.88, 18.23], [0.0, 9.89, 19.75], [-2.09, 5.25, 19.75], [0.0, 14.01, 19.75], [2.09, 7.88, 21.27], [-2.09, 3.5, 21.77], [0.0, 12.56, 22.25], [0.0, 9.06, 23.31], [-2.09, 7.0, 23.79], [-2.09, 4.38, 24.29], [-0.0, 13.39, 25.79], [2.09, 8.78, 25.8], [-0.01, 10.5, 25.85], [-2.09, 4.36, 27.32], [2.08, 6.98, 27.67], [-0.05, 9.1, 28.4], [0.08, 12.58, 29.48], [2.08, 10.3, 30.23], [2.1, 7.78, 29.9], [2.07, 8.35, 42.79], [2.07, 9.93, 40.69], [0.68, 9.17, 38.54], [2.07, 8.42, 36.36], [2.07, 10.02, 34.18], [0.71, 9.26, 31.9], [-0.71, 3.68, 42.79], [-0.71, 5.26, 40.69], [-2.1, 4.5, 38.54], [-0.71, 3.74, 36.35], [-0.7, 5.34, 34.2], [-2.1, 4.7, 31.98], [0.68, 6.02, 42.79], [0.68, 7.59, 40.69], [-0.71, 6.84, 38.54], [0.68, 6.07, 36.37], [0.68, 7.71, 34.21], [-0.63, 6.93, 32.1], [3.46, 6.02, 42.79], [3.46, 7.59, 40.69], [2.07, 6.84, 38.54], [3.46, 6.07, 36.37], [3.46, 7.71, 34.21], [2.07, 6.86, 32.23], [0.68, 1.35, 42.79], [0.68, 2.92, 40.69], [-0.71, 2.17, 38.54], [0.68, 1.4, 36.36], [0.66, 2.98, 34.19], [-0.73, 2.25, 31.9], [2.07, 3.68, 42.79], [2.07, 5.26, 40.69], [0.68, 4.5, 38.54], [2.07, 3.71, 36.37], [2.07, 5.29, 34.26], [0.7, 4.57, 32.0], [0.68, 10.69, 42.79], [0.68, 12.26, 40.69], [-0.71, 11.5, 38.54], [0.69, 10.75, 36.35], [0.68, 12.34, 34.2], [-0.73, 11.57, 32.0], [-2.1, 6.02, 42.79], [-2.1, 7.59, 40.69], [-3.49, 6.84, 38.54], [-2.1, 6.06, 36.39], [-2.1, 7.65, 34.22], [-3.57, 6.93, 32.09], [-0.71, 8.35, 42.79], [-0.71, 9.93, 40.69], [-2.1, 9.17, 38.54], [-0.71, 8.4, 36.36], [-0.68, 9.99, 34.19], [-2.1, 9.24, 32.06]], "largest_force_eV_per_A": 0.04}, "notes_on_the_results": {"warnings": ["The Fermi level has reached r²SCAN's own conduction band, whose carriers hold it back, so the barriers are less sure. The edges are read just behind the relaxed atoms.", "A negative barrier's size isn't reliable, since the edges were corrected after the charge had settled, and the k-mesh misses the band's extremum. It means that there is little or no barrier, and that the other is about the gap."]}, "run_times": ["structure search with the learned potential PET-MAD and D3 (126 atoms): 271 s on 16 vCPUs (AMD EPYC).", "r²SCAN+rVV10 potentials and edges of a bulk crystal in our DFT code (9 atoms): 7 s on 16 vCPUs (AMD EPYC).", "HSE06 band edges of a bulk crystal in our DFT code (9 atoms): 9 s on 16 vCPUs (AMD EPYC).", "r²SCAN+rVV10 relaxation of a slab in our DFT code, 7 runs (54 to 126 atoms): 30 to 522 s each on 16 vCPUs (AMD EPYC, Intel Xeon).", "r²SCAN+rVV10 single point of a slab in our DFT code, 3 runs (126 atoms): 297 to 537 s each on 60 vCPUs (Intel Xeon).", "r²SCAN+rVV10 single point of a slab in our DFT code, 4 runs (54 to 72 atoms): 152 to 334 s each on 16 vCPUs (Intel Xeon)."]}